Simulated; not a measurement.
{"reaction": "Zn(C2H5)2 + Al(N(CH3)2)3 → Zn(N(CH3)2)(C2H5) + Al(N(CH3)2)2(C2H5)", "what": "Exchange of ligands in the gas: C2H5 on Zn changes places with N(CH3)2 on the Al of Al(N(CH3)2)3.", "about": "One reaction of two uncharged molecules in the gas. The first is a precursor for atomic layer or chemical vapour deposition, a fragment of one or the product of its earlier exchanges, and the other a co-reactant, etchant, by-product or radical that it may meet. Such reactions run where doses overlap, and are only analogues of those on a surface. The reaction was listed by rule, so the same pair may react faster in another way, and its molecules may never have been made. Each is taken as a monomer, though some, such as BH3 and many of Al's, dimerise. Formulas show which atoms are joined, and no multiple bonds.", "method": {"program": "PySCF 2.15.1, in Gaussian basis sets with density fitting. Elements beyond Kr have scalar-relativistic core potentials, and lighter ones no relativity.", "search": "The learned potential OrbMol-v2 searched each molecule's shapes, conformers and spins. It sought the path from random guesses with the bonds half made, and by drawing the free molecules together, and followed each saddle down on both sides. Isomers of one complex are taken to interconvert freely.", "structures": "The lowest few forms of each molecule and the lowest path's saddles were relaxed in ωB97X-D3(BJ), in def2-TZVP with def2-SVP on C and H. So were that path's intermediates, and the reactants' complex and the deepest one where the potential binds them by over 34 kJ/mol, in one whole spin. That functional also gave the harmonic vibrations (by finite differences), the dipoles, the Mayer bond orders and the Hirshfeld charges, whose free atoms are spherical, spin-restricted Hartree–Fock ones.", "energies": "Single points on those structures in def2-TZVPD, with no counterpoise correction. ωB97M-V is the main method, and each molecule has the spin that is lowest in it. Open shells are unrestricted, and so is a singlet saddle, pair's complex or molecule with a partly filled d shell, where ωB97X-D3(BJ) finds that lower. Those states were tested for stability only in that functional, from which the others start. The d⁰ molecules of Cr, Ru and Os were tested too, unless a doubt says otherwise, but are taken as open shells only where all four functionals prefer that by 8 kJ/mol or more, since exact exchange favours it. Other singlet molecules are restricted and untested. r²SCAN has no exact exchange, and usually puts barriers too low. Spin–orbit coupling is left out, but for the levels of free O, OH and halogen atoms, which are from separate first-order PBE0 runs in our DFT code.", "thermal_terms": "Ideal gases at 1 bar, of rigid rotors with unscaled harmonic vibrations, each in one conformer. The entropy of modes under about 100 cm⁻¹ is damped by Grimme's formula. All the methods share these terms.", "rates": "Transition-state theory from the free reactants over each saddle, with Eckart's tunnelling. That is in series with their meeting, as hard spheres 5 Å across, and with the products' parting, by detailed balance with such a meeting (or for a single product, with its falling apart at kT/h). They're forward rates, in the limit of high pressure, with any complex in a steady state. An error of 10 kJ/mol changes one eightfold at 300 °C. The shared entropies' error can be tenfold too, and isn't in the spread."}, "known_errors": ["Against measurements on small molecules, ωB97M-V missed three of our five marks. Its reaction enthalpies are off by 7 kJ/mol on average (8%) in 27 cases with no transition metal, which passed, and by 20 (24%) in 14 with one, which missed. Its 16 rates of abstraction are off threefold on average, which passed. Its 12 other rates are off twentyfold, and their changes between like cases by 106%, which missed. The worst are its only two of transition metals: Ti(NMe2)4 with NH3 is ten million times too slow, for no known reason, and Fe(CO)4 with H2, which changes spin, 20,000 times too fast. Its 20 activation energies are off by 7 kJ/mol (42%), which missed. In that order CCSD(T), which lacks that Ti case, is off by 6%, 16%, elevenfold, eightfold and 21%. Four more cases have no calculated rate. Nearly all the rates are of silanes and germanes, and none is of Mo, W, Ru, Rh or Ir, nor of an exchange between centres, a silylation, an addition to an oxo or a transfer of O.", "In 47 random cases with a rate, most of them small, a separate search from other random starts gave one over ten times higher in 1 (2%), by 300,000 times, and over ten times lower in 2.", "DFT refines only the potential's lowest saddle for a stage, unless that fails. "], "molecules": {"Zn(C2H5)2": {"spin": "singlet", "reacting_bonds": ["Zn–C 1.96 Å, order 0.97"], "charges_e": ["Zn +0.48"], "dipole_D": 0.13, "symmetry_number": 2}, "Al(N(CH3)2)3": {"spin": "singlet", "reacting_bonds": ["Al–N 1.78 Å, order 1.11"], "charges_e": ["Al +0.58"], "dipole_D": 0.0, "symmetry_number": 6}, "Zn(N(CH3)2)(C2H5)": {"spin": "singlet", "reacting_bonds": ["Zn–N 1.82 Å, order 0.98"], "charges_e": ["Zn +0.50"], "dipole_D": 0.35, "symmetry_number": 1}, "Al(N(CH3)2)2(C2H5)": {"spin": "singlet", "reacting_bonds": ["Al–C 1.96 Å, order 1.06"], "charges_e": ["Al +0.56"], "dipole_D": 0.22, "symmetry_number": 1}}, "reaction_enthalpy_at_298_K_kJ_mol": {"ωB97M-V": 49.9, "PW6B95-D3(BJ)": 50.5, "PBE0-D3(BJ)": 47.4, "r²SCAN-D4": 47.9, "range": "3.1 kJ/mol, 6% of their mean size", "signs": "agree"}, "of_which_zero_point_kJ_mol": -1.2, "reaction_entropy_at_298_K_J_mol_K": 27.2, "ωB97M-V_reaction_free_energy_at_1_bar_kJ_mol": {"100 °C": 39.9, "200 °C": 37.6, "300 °C": 35.2, "400 °C": 32.9}, "paths": [{"whole_spin": "singlet", "tries": 88, "path": "The lowest found. A lower one may exist.", "stages": [{"no_barrier": "On the potential the free reactants can fall together into the products' complex with no barrier. ωB97X-D3(BJ) single points at 20 places on that approach, from +5 to -177 kJ/mol over those molecules in their lowest spins, show none over 4 kJ/mol, though one between two of them wouldn't show, and that functional and basis tend to bind more than ωB97M-V does."}], "lowest_complexes_found": [{"what": "the products' complex", "enthalpy_over_the_free_reactants_at_298_K_kJ_mol": {"ωB97M-V": -142.8, "PW6B95-D3(BJ)": -136.4, "PBE0-D3(BJ)": -143.5, "r²SCAN-D4": -141.7, "range": "7.1 kJ/mol, 5% of their mean size", "signs": "agree"}, "entropy_at_298_K_J_mol_K": -191.4, "parting": ["Zn–C 3.74 Å, order 0.00", "Al–N 1.94 Å, order 0.63"], "forming": ["Zn–N 2.05 Å, order 0.50", "Al–C 1.97 Å, order 1.13"], "other_bonds_between_the_two": ["Zn–N 2.06 Å, order 0.48"], "charge_on_the_first_reactants_atoms_e": 0.02}]}], "rates": {"no_saddle": "The methods enter only by the reaction's free energy, so their agreement says nothing of the rate's error.", "°C": [100, 200, 300, 400], "log10_rate_constant_cm3_per_molecule_and_s": {"ωB97M-V": [-15.2, -13.7, -12.7, -12.0], "PW6B95-D3(BJ)": [-15.3, -13.7, -12.8, -12.1], "PBE0-D3(BJ)": [-14.8, -13.4, -12.5, -11.8], "r²SCAN-D4": [-14.9, -13.5, -12.5, -11.9], "range": [0.5, 0.3, 0.3, 0.3]}, "ωB97M-V_log10_chance_per_collision": [-5.6, -4.1, -3.2, -2.6], "ωB97M-V_limited_at_300_°C_by": "the products' parting, so this is only a ceiling, and the need to line up can make the real rate far lower"}, "doubts": ["Some of these results are doubtful; see the notes after them."], "notes_on_the_results": {"doubts": ["At 100 °C and 1 bar a complex's free energy in ωB97M-V is 71 kJ/mol under both the free reactants' and the products'. So once collisions have cooled it the pair can be held there, and the products may come far more slowly than this rate, which counts only free reactants."]}, "run_times": ["search over shapes, conformers and spins, with the learned potential OrbMol-v2, 2 runs (15 to 17 atoms): 30 to 48 s each on 4 vCPUs (AMD EPYC).", "ωB97X-D3(BJ) relaxations and vibrations, and single points in four functionals, in PySCF, 3 runs (15 to 26 atoms): 303 to 1,695 s each on 8 vCPUs (AMD EPYC).", "search over shapes, conformers and spins, with the learned potential OrbMol-v2, 2 runs (26 to 28 atoms): 123 to 133 s each on 16 vCPUs (AMD EPYC).", "ωB97X-D3(BJ) relaxations and vibrations, and single points in four functionals, in PySCF (28 atoms): 1,302 s on 16 vCPUs (AMD EPYC).", "search for a reaction's path, with the learned potential OrbMol-v2 (43 atoms): 3,133 s on 16 vCPUs (AMD EPYC).", "ωB97X-D3(BJ) single points along a path, in PySCF (43 atoms): 1,850 s on 32 vCPUs (AMD EPYC).", "ωB97X-D3(BJ) relaxation of a complex, its vibrations, and single points in four functionals, in PySCF, 2 runs (43 atoms): 7,714 to 15,425 s each on 32 vCPUs (AMD EPYC, Intel Xeon)."]}